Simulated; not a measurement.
{"what": "One Ar atom of 35 eV hits bare Si(100), with buckled dimers (p(2×2)), after adding 13.5 F per nm², along the normal, as an ion from a plasma would", "aimed_at": "point 1 of an evenly scattered sequence", "series": "Other records change one of the energy, the projectile, the angle, the aim and the surface.", "method": "Born–Oppenheimer dynamics on r²SCAN forces from plane-wave PAW DFT in VASP, at a cutoff of 400 eV, with the PAW files Si_GW, H_GW, F_GW_new and Ar_GW, the Γ point, Gaussian smearing of 0.08 eV and no dipole correction. Our script moved the atoms by velocity Verlet, with a varying time step. The slab was relaxed in r²SCAN, to forces of 0.04 eV/Å, and starts at rest, with no thermal or zero-point motion. The Ar arrives as a neutral atom with 35 eV far from the surface, and stands for an ion that has been neutralised on its way in. The atoms at the slab's back are on weak springs, with friction and a mass of at least 16 daltons, so that they take up the shock as a deep solid would. Atoms over 6.1 Å to the side of the first contact have a weaker friction, which takes up what would have spread sideways, unless the projectile has touched them or they're off their sites. Spin-polarised states are tried as atoms come loose. They're also tried every 70 steps while a bond is broken. If a trial's state is lower, and the atom or group that gains the moment is loose, that gets the difference back as motion, having been pulled back by too high a state. Otherwise the difference is lost. Whatever comes clear of the slab is taken out of the cell, and its energy is corrected for the rest of its way by calculating it and the slab apart. The run ends 60 fs after the last atom had 1 eV or was on its way out, or at a limit of time or steps. It goes on for up to 510 fs after the hardest collision while a halogen, or a projectile heavier than He, is driven in and most of the energy is potential, since it may then rebound. If a bond has changed, an atom other than H is over 2 Å from its place, or the slab has gained or lost an atom, it's then relaxed with its back held, which is a sudden quench.", "surface": "The slab was cut from the bulk crystal, with 7 atomic layers and an H-capped back. The lowest 2 layers and their H are held. The p(2×2) buckling stands in for the real face's closely related c(4×2). The modified layer is the lowest of 15,369 structures that a search on learned potentials tried, of which r²SCAN+rVV10 in our DFT code relaxed and ranked the best. It needn't be the form that a plasma leaves. For this impact it was repeated sideways, to 2 times the area. The cell is Si₁₁₂F₃₂H₃₂, over 236 Å², and 10.9 Å thick. Here only 64 atoms count as its back, and the rest are free. Before the impact, as judged by distance, 32 of the cell's 32 F atoms are already bonded to the host (as 4 SiF, 8 SiF₂ and 4 SiF₃).", "known_errors": "This is one trajectory, and no yield or mean. The first collision changes smoothly with the aim and the energy, but what leaves and what damage stays can change wholly with a shift of a few tenths of an Å, as a real surface's vibrations would bring. The surface is undamaged, where one under a plasma is soon disordered. The electrons stay in their ground state, so an ion's neutralisation energy and any heating of the electrons are left out. Along the part of its path that lies no more than 1 Å outside the slab, Lindhard and Scharff's formula puts the projectile's loss to them at 0.9 eV (3% of its energy), which is only a rough guide for so slow an atom. The usual cells' sizes and frictions were tested with the learned potential NEP89 and a ZBL repulsion, on 780 impacts of Ar at 25 to 75 eV on 13 surfaces, against cells of about 800 to 1,500 atoms, which for the amorphous ones were wider but no deeper. The projectile's fate was the same in 97%, and the energy that it kept differed by a mean 0.4% of the impact's. Where either cell lost an atom off its top, both lost as many in about 70%. The counts of broken bonds differed by 28% of their mean. This sort of impact hasn't been checked against measurements.", "depths": "Depths count down from the host's top, which is the highest atom of its own elements in the slab at rest, outside any loose molecule, and are negative above that. Bonds are judged by distance.", "first_atoms_near_the_line_of_flight_in_r²SCAN": [{"atom": "F", "depth_Å": -0.98, "off_the_line_by_Å": 0.72, "bonded_to": "1 Si", "its_shortest_bond_Å": 1.6, "Bader_charge_e": -0.84}, {"atom": "Si", "depth_Å": 0.19, "off_the_line_by_Å": 1.81, "bonded_to": "3 Si and 1 F", "its_shortest_bond_Å": 1.6, "Bader_charge_e": 0.87}, {"atom": "F", "depth_Å": 0.81, "off_the_line_by_Å": 1.44, "bonded_to": "1 Si", "its_shortest_bond_Å": 1.62, "Bader_charge_e": -0.86}, {"atom": "Si", "depth_Å": 2.35, "off_the_line_by_Å": 1.8, "bonded_to": "4 Si", "its_shortest_bond_Å": 2.33}], "the_trajectory_in_r²SCAN": {"fs": 473, "steps": 182, "the_projectile's_greatest_depth_Å": -0.47, "its_closest_approaches_Å": {"F": 1.49, "Si": 2.59}, "falls_to_a_lower_electronic_state": ["0.02 eV at 141 fs", "0.01 eV at 183 fs", "0.15 eV at 428 fs"], "what_came_clear": [{"what": "Ar", "through": "the top", "clear_after_fs": 285, "kinetic_energy_far_away_eV": 0.99, "degrees_from_the_normal": 20, "turned_by_degrees": 160, "cost_of_the_rest_of_its_way_when_taken_out_eV": 0.02}, {"what": "SiF₂", "through": "the top", "clear_after_fs": 294, "from_depths_Å": [0.0, -0.6, -0.8], "kinetic_energy_far_away_eV": 0.36, "degrees_from_the_normal": 23, "cost_of_the_rest_of_its_way_when_taken_out_eV": 0.05, "kinetic_energy_of_spinning_and_vibrating_then_eV": 0.41}], "greatest_kinetic_energy_of_one_of_the_slab's_atoms_eV": {"Si": {"in_the_trajectory": 12.8, "from_a_head-on_collision_of_two_free_atoms": 33.94}, "F": {"in_the_trajectory": 6.67, "from_a_head-on_collision_of_two_free_atoms": 30.58}}, "where_the_energy_is_at_the_end_eV": {"the_motion_of_all_that_left": 1.76, "the_motion_of_all_that_stayed": 8.76, "potential_energy": 14.12, "taken_up_by_friction": 10.42, "lost_in_changes_of_electronic_state": 0.18, "lost_by_the_total's_error": -0.24}, "some_steps": {"columns": ["fs", "the projectile's depth, Å", "its kinetic energy, eV", "its nearest atom, Å", "the slab's kinetic energy, eV", "the potential energy, eV"], "rows": [[1.0, -4.15, 35.01, "F 3.25", 0.0, -0.01], [6.0, -3.5, 34.89, "F 2.62", 0.0, 0.11], [11.0, -2.85, 33.4, "F 2.02", 0.04, 1.56], [16.4, -2.21, 24.53, "F 1.55", 1.71, 8.76], [18.8, -1.96, 18.63, "F 1.49", 4.73, 11.65], [23.3, -1.61, 12.89, "F 1.65", 10.16, 11.98], [32.2, -1.12, 11.15, "F 2.07", 16.01, 7.81], [42.5, -0.77, 5.95, "F 1.91", 15.07, 14.01], [77.8, -0.5, 2.19, "F 2.52", 13.44, 19.38], [129.4, -0.65, 0.62, "Si 2.63", 8.91, 24.79], [198.4, -1.77, 0.85, "F 3.02", 11.46, 19.83], [258.4, -2.99, 1.01, "F 3.20", 11.61, 18.01], [299.3, null, null, null, 8.88, 18.87], [466.9, null, null, null, 8.73, 14.33]]}}, "the_hardest_collision": {"about": "The step with the greatest force on the projectile, before anything had left. Its potential energy counts from the slab at rest and the projectile far away, and is a single point in each method on r²SCAN's structures. ", "fs": 18.8, "depth_Å": -1.96, "nearest_atom": "F", "distance_Å": 1.49, "r²SCAN_force_eV_per_Å": 33.9, "the_projectile's_kinetic_energy_eV": 18.63, "potential_energy_eV": {"r²SCAN": 11.65, "r²SCAN+rVV10": 11.54, "PBEsol": 11.15, "RPBE": 11.99}, "the_methods'_spread": "0.84 eV, which is 2% of the impact's energy"}, "afterwards": {"about": "The slab was relaxed in r²SCAN to forces of 0.06 eV/Å, which can leave a few tenths of an eV of strain. The lasting energy is that of this slab, and of each atom or group that was taken out, relaxed and at rest, over the untouched slab's and the free projectile's. The other methods' are single points on r²SCAN's structures. One k-point couples the damage to its periodic images, so each method's value includes +0.01 eV, by which a shifted 2×2 mesh changes r²SCAN's on the same structures.", "lasting_energy_eV (negative is downhill)": {"r²SCAN": 5.68, "r²SCAN+rVV10": 5.89, "PBEsol": 5.02, "RPBE": 4.59}, "methods_on_its_sign": "they agree", "starting_places_with_no_like_atom_within_1_Å": "2 Si and 7 F", "the_furthest_moves_of_over_1_Å": ["F from 0.38 0.60 0.98 to -2.47 1.22 -2.00", "F from -4.62 -0.41 0.35 to -0.95 -1.21 -0.62", "F from -2.40 0.46 -0.53 to -2.72 -2.37 0.78", "F from -0.44 -1.37 -0.81 to 0.16 1.57 -0.80", "F from -2.54 -1.67 0.95 to -2.96 0.09 0.38", "Si from 1.03 1.49 -0.19 to 1.89 2.53 -0.12", "F from -1.41 -6.23 0.39 to -0.75 -6.79 -0.39", "F from -2.96 -4.29 -0.22 to -2.39 -4.98 0.39"]}, "starting_structure": {"about": "36 atoms at and beneath the first contact, relaxed in r²SCAN. All places are in Cartesian Å, with x and y from the aim, and z from the host's top. The line of flight crosses x = y = 0 at z = 2.95.", "cell": [[10.872, 10.872, 0.0], [-10.872, 10.872, 0.0], [0.0, 0.0, 24.9]], "r²SCAN_gap_on_these_k-points_eV": 1.62, "atoms": ["F 0.38 0.60 0.98", "F -2.54 -1.67 0.95", "F 3.35 3.50 0.78", "F 3.62 0.01 0.70", "F 1.20 4.84 0.59", "F 1.09 -2.90 0.53", "F -4.49 2.67 0.50", "F -1.41 4.64 0.39", "F 4.21 -2.55 0.37", "F -4.62 -0.41 0.35", "Si 1.97 3.58 0.00", "Si 1.03 1.49 -0.19", "Si -3.22 -0.88 -0.23", "F -2.96 -4.29 -0.22", "F -2.40 0.46 -0.53", "F 3.19 -4.66 -0.55", "Si 3.11 0.36 -0.78", "F -0.44 -1.37 -0.81", "Si -1.97 -5.40 -0.85", "Si 0.69 -2.52 -0.96", "Si -4.84 2.99 -1.02", "Si 4.85 1.30 -2.12", "Si -0.44 -4.18 -2.14", "Si 2.34 -1.38 -2.16", "Si -3.13 4.01 -2.23", "Si -3.62 -1.88 -2.29", "Si 0.19 1.79 -2.35", "Si 1.89 3.54 -2.37", "Si -4.59 -0.07 -3.47", "Si -1.69 2.68 -3.48", "Si -1.81 -2.81 -3.51", "Si 3.74 -2.72 -3.51", "Si 1.02 -0.02 -3.59", "Si 3.64 2.65 -3.61", "Si -0.45 -1.38 -4.83", "Si 2.35 1.28 -5.00"]}, "run_times": ["r²SCAN relaxation in VASP (176 atoms): 3,871 s on 32 vCPUs (AMD EPYC).", "single points of a free atom or molecule in VASP, in several spin states (r²SCAN), 2 runs (1 to 3 atoms): 32 to 56 s each on 16 vCPUs (AMD EPYC).", "a leg of a r²SCAN trajectory in VASP, 4 runs (177 atoms): 3,186 to 7,966 s each on 32 vCPUs (AMD EPYC, Intel Xeon).", "single points in VASP (r²SCAN, r²SCAN+rVV10, PBEsol, RPBE), 3 runs (173 to 177 atoms): 423 to 634 s each on 32 vCPUs (AMD EPYC).", "single points of a free atom or molecule in VASP, in several spin states (r²SCAN, r²SCAN+rVV10, PBEsol, RPBE), 2 runs (1 to 3 atoms): 54 to 84 s each on 16 vCPUs (AMD EPYC).", "r²SCAN relaxation in VASP, after an impact (173 atoms): 4,251 s on 32 vCPUs (Intel Xeon).", "r²SCAN relaxation in VASP, after an impact (3 atoms): 194 s on 4 vCPUs (Intel Xeon).", "single point in VASP (r²SCAN), 2 runs (173 to 176 atoms): 499 to 701 s each on 32 vCPUs (AMD EPYC, Intel Xeon).", "r²SCAN single point in VASP, with Bader's charges by critic2 (176 atoms): 1,008 s on 32 vCPUs (AMD EPYC)."]}